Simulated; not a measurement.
{"formula": "FrGdCdSe3", "space_group": "Cmcm", "property": "effective masses", "method": {"name": "r²SCAN+rVV10 without spin–orbit coupling or phonons, as the bare bands' conductivity masses, averaged over each edge's carriers at 300 K", "program": "The DFT code and BoltzTraP2 26.3.1", "known_error": "We have no test on magnets or on bands as narrow as its electrons', whose masses depend strongly on the functional, and whose real carriers often hop as small polarons."}, "notes": ["A carrier's mass is the harmonic mean over directions.", "The distance to the next band is the least at one k-point, among the states within 0.1 eV of the edge.", "Spin–orbit coupling on its heavy atoms can change the masses markedly.", "The moments are held in their order, which a real crystal may have lost at 300 K. Another order, even of nearly the same energy, can halve or double a heavy mass.", "Values are capped at 50 mₑ. A heavier mass is only rough, and the interpolation's noise can make it far too light.", "The remaining notes are on the crystal's structure and ground state.", "Nearly all the compounds of Fr from which the hull is built are copies of like elements' compounds, so a missing competing phase is likelier than usual.", "The gap in r²SCAN+rVV10 is typically 20 to 30% too narrow, by our tests.", "With spin–orbit coupling a gap in r²SCAN+rVV10 is usually too narrow, so it needn't be nearer the real one than the gap without.", "r²SCAN+rVV10 can choose the wrong magnetic order, or give one to a crystal that really has none."], "caution": "Some of these results are doubtful; see the notes after them.", "structure": {"cell": {"a": 4.287, "b": 16.117, "c": 11.174}, "sites": [["Fr", "4c", 0, 0.2577, 0.25], ["Gd", "4a", 0, 0, 0], ["Cd", "4c", 0, 0.5425, 0.25], ["Se", "4c", 0, 0.9426, 0.25], ["Se", "8f", 0, 0.3807, 0.5456]], "relaxed_in": "r²SCAN+rVV10", "starting_structure": "a guess, made by putting other elements into another crystal's structure, with its cell estimated from like compounds, by learned potentials and a fit to DFT's volumes"}, "values": {"electron_mass_mₑ": 29, "electron_masses_by_direction_mₑ": {"along c": 18, "along a": 26, "along b": "over 50"}, "electron_density_of_states_mass_mₑ": 13, "effective_density_of_conduction_states_at_300_K_per_cm3": 1.2e+21, "distance_to_the_next_conduction_band_of_its_spin_eV": 0.0, "hole_mass_mₑ": 0.98, "hole_masses_by_direction_mₑ": {"along a": 0.45, "along c": 1.8, "along b": 3.8}, "hole_density_of_states_mass_mₑ": 1.4, "effective_density_of_valence_states_at_300_K_per_cm3": 4.4e+19, "distance_to_the_next_valence_band_of_its_spin_eV": 0.0}, "ground_state": {"method": "r²SCAN+rVV10", "program": "dft", "energy_above_hull_meV_per_atom": 0, "magnetic_order": "antiferromagnetic"}, "notes_on_the_results": {"notes": ["Electrons: 17.9 mₑ along c, 26.2 along a and 120 along b, with a harmonic mean of 29.2. Their density-of-states mass, with all bands and valleys, is 13.2 mₑ. At the edge's own wavevector, the next band of its spin lies 0.04 eV higher. Among the states within 0.1 eV of the edge, that vertical distance falls to zero.", "The conduction bottom is probably gadolinium's empty 4f level, as it chiefly was in 161 of the 162 similar crystals with such heavy electrons whose edges we analysed. The electrons' masses then depend strongly on where that level falls, and in one repeat a second code's was nearly three times as heavy.", "The magnetic cell is twice as large as the crystal's primitive cell. That folds the bands, so the next band can be the same one, brought from another wavevector.", "The remaining notes are on the crystal's structure and ground state.", "The ground state's band edges weren't searched for again with spin–orbit coupling, so its gap with that may be too wide."]}, "run_times": {"this_property": ["r²SCAN+rVV10 single point with band energies, 8 runs (24 atoms, 72 k-points, spin-polarised): from 9.8 min (bands at 160 k-points) to 18 min (bands at 26 k-points) on 16 vCPUs (Intel Xeon), summing to 1.7 h.", "BoltzTraP2, band interpolation and Boltzmann transport (24 atoms, 44 bands, 601 irreducible k-points): 30 s on 4 vCPUs (AMD EPYC).", "Together these used 28 vCPU-hours."]}}